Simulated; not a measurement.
{"film": "amorphous In–Ga–Zn oxide (In:Ga:Zn = 10:1:1)", "defect": "one Cl in place of an O", "series": "Cl atoms in place of O in amorphous In–Ga–Zn oxide (In:Ga:Zn = 10:1:1), from site to site", "method": "Plane-wave PAW DFT in our DFT code, at the one k-point (¼, ¼, ¼) and at the film's own fixed lattice. r²SCAN found the structures, with the middle of a smooth cutoff at 330 eV in the searches and then at 540 eV. HSE06, DD-PBE0 and HISS are single points at those structures, at 510 eV. DD-PBE0 has 1/ε∞ = 0.25 of exact exchange, by the film's calculated ε∞, and HISS is a double range-separated hybrid. An even number of electrons was relaxed without spin, and then tested for a lower magnetic state in r²SCAN, but not in the hybrids. \"HSE06, relaxed\" is no single point, but has each structure converged again in HSE06. At each charge DFT relaxed starting structures about the site. Where a first round of those gave a form of the wanted sort, with an even number of electrons, a learned potential proposed more. The lowest form of that sort was taken, which needn't be the lowest in the cell. Where hops were searched, it then settled, step by step, into any lower minimum that it reaches with its charge kept, either over less than 0.2 eV or, if that minimum is no hop away, by a way no higher than its lowest hop. The film wasn't annealed about it. At +1 it's the ion Cl⁻ at the chosen O's site, or within 2.5 Å of it. At −1, r²SCAN searched for a form that traps two further electrons on metals, of which one lies within 4.2 Å of that site or of the ion. Where there is none, or the level (+1/−1) lies over the conduction edge, it's a shallow donor as far as this search shows, and any such trap is at most metastable. Its starts had the ion at or beside its site, so that form and level are for an ion that has had no time to diffuse away. Parting into a neutral vacancy and a distant ion is often lower, and is estimated apart, where both were calculated. That adds the vacancy's formation energy to that of the added ion that is its cell's lowest in r²SCAN, with no interaction or barrier. Charge 0 wasn't searched, since all three traps of one electron that we tested gave it to the band in a larger cell. A hop moves the defect by over 1.5 Å, or changes which anions are bonded to each other. It keeps its charge all the way, and in r²SCAN has a barrier back of at least 0.15 eV. Ways on which the charge leaves for a band weren't aimed at, and don't count. A move of under 2.5 Å counts only if the ion both loses a metal and gains one. Changing places with an O was hardly searched. A hop may only cross the void that it's in, and leaving that can take several times as much, so the lowest doesn't show how mobile it is. Its hops were aimed at places between the film's atoms. Most leave its own site vacant, though an O may move in. Those by way of a second vacancy, which may be far lower, weren't searched. A hop's barrier is r²SCAN's highest saddle over the start, with no zero-point energy or correction for images. Where it has several, those within 0.1 eV of that one were tested too, and some lower ones, as where its prefactor is large. Its rate adds the waiting time over any of them that lengthens the wait by a quarter or more in some method. An untested one may still be the slowest. A rate is along that one way, and counts no time in any minimum but the start. A hop's end may fall further. A single hop may be undone, so these aren't the activation energies of diffusion. Climbing-image nudged elastic bands (NEBs) ran towards the likeliest neighbouring minima. A saddle was sought at each hump, and any that converged was relaxed down both sides, until saddles, or NEBs with no hump, joined the two ends, or a few rounds had run. The lowest hops found are given, with each sort of end in turn. Rates are from harmonic transition-state theory with quantum modes and no thermal expansion, times Skodje and Truhlar's tunnelling factor for a parabolic barrier. A prefactor is one saddle's rate divided by exp(−barrier/kT), so it includes the zero-point energy, which the barrier leaves out. Every method's rate has r²SCAN's prefactor, in which any other mode within 15 cm⁻¹ of zero counts as 15. The modes are the whole cell's, at the lower cutoff. Structures and charges are r²SCAN's. A way that was still unjoined after a few rounds of NEBs was dropped, unless those put it under every joined hop, in which case more were run. In, Ga and Zn count as bonded to O, F or N within 2.65, 2.35 and 2.5 Å, and to Cl within 0.35 more. Two anions are bonded within 2.1 Å, or 2.3 with Cl. A metal's count of O leaves out an added O₂. Its bond to O is broken or made if it passes that length by 0.15 Å on both sides.", "film's_making": "The film is modelled by 7 cubic, periodic and stoichiometric cells of 177 atoms, with no surface and no hydrogen of their own. A learned potential cooled each from a melt, at 30 K/ps from 1,900 to 700 K, at no pressure. Most compositions were cooled more slowly, but those like this one then tend to crystallise. 1 more of this film's cells was dropped for beginning to crystallise. r²SCAN relaxed the cells to zero pressure, though a cube keeps a shear stress of about 1 GPa, and aged them: it put a vacancy (neutral, and +2) or a proton at each O, or a hydride beside each metal atom, relaxed, undid that and relaxed again, and kept any form that was over 0.04 eV lower with no O–O or metal–metal bond. A wider search can still find lower ones. A sputtered or ALD film isn't made so, and its structure may differ.", "known_errors": "At 14 sites of seven such defects in two compositions, r²SCAN's search was repeated with about twice the starts and paths. Two, of F and Cl in an O's place, found lower starts and hadn't ended. Of the others' 14 lowest barriers, eight stayed within 0.05 eV, and six fell, by 3 to 23%, so a lower hop is often missed. Converged again in cells four times as large, in r²SCAN at the lower cutoff, 13 barriers moved by 0.06 eV (root mean square; 4% of their mean), and one of them by about 20%. Another, which moves 26 atoms, didn't converge there. At the same structures, 94 r²SCAN barriers, none of them O₂'s, differed in VASP by 0.05 eV (root mean square; 4% of their mean), and the oxide ion's by 9%. Against the RPA at the same structures, 131 barriers of F, Cl, N₂ and the oxide ion differed by 8% in r²SCAN, 4% in HSE06, 5% in DD-PBE0 and 14% in HISS (root mean squares, over their mean of 1.3 eV). These defects' prefactors weren't tested, and nor was the harmonic approximation.", "lab_check": "We know of no measured barrier or rate that is surely this defect's, so these values are unchecked.", "cell": {"atoms": "In60 Ga6 Zn6 O105", "side_Å": 13.31, "film's_density_g/cm³": 6.57}, "site": "cell 6, site 122 (Ga2Zn), an O that was chosen at random, apart from its cell's others", "charges": [{"charge": "+1", "start": {"it_is": "a chloride ion", "its_anions": [{"atom": "Cl", "its_metals_(and_how_many_O_each_has)": "Ga at 2.27 Å (3 O), Zn at 2.45 Å (4 O)", "Bader_charge_e": -0.64}]}, "search": "36 relaxations at neighbouring places, 31 NEBs and 38 saddles, some of which may be the same", "hops": [{"hop": "Cl moves to another place", "its_move_Å": 2.84, "its_metals": {"kept": "none", "lost": "GaZn", "gained": "In3"}, "from_its_site_at_the_start_and_the_end_Å": [0.6, 2.7], "an_O_ends_within_1_Å_of_where_it_was": false, "saddles_on_the_way": 3, "film's_change": {"furthest_move": "Cl by 2.84 Å", "move_over_0.5_Å": "1 Cl, 1 Ga, 5 O and 3 In", "bonds_broken": "4 In–O and 1 Ga–O", "bonds_made": "8 In–O, 3 Ga–O and 1 Zn–O"}, "saddle": {"its_unstable_mode_moves_most": "Cl", "its_anions": [{"atom": "Cl", "its_metals_(and_how_many_O_each_has)": "In at 2.48 Å (6 O), In at 2.99 Å (5 O)", "Bader_charge_e": -0.66}], "atoms_within_3.5_Å_of_the_moving_Cl_xyz": "Cl 0.00 0.00 0.00; In 2.41 0.42 0.41; O -1.89 -1.95 -0.07; O 1.36 1.09 2.24; O 2.09 0.74 -1.86; O -1.53 0.05 -2.49; In -0.89 -2.09 1.94; O -1.66 -0.16 2.63; In 0.92 2.68 -1.38; Ga -0.31 1.16 2.93; Ga -2.54 -1.24 -1.66; O 2.44 -1.46 1.79", "imaginary_wavenumber_cm⁻¹": 63}, "end": {"it_is": "a chloride ion", "its_anions": [{"atom": "Cl", "its_metals_(and_how_many_O_each_has)": "In at 2.50 Å (6 O), In at 2.78 Å (5 O), In at 2.90 Å (5 O)", "Bader_charge_e": -0.66}]}, "end_over_the_start_eV": {"r²SCAN": 1.24, "HSE06": 1.35, "DD-PBE0": 1.34, "HISS": 1.51, "HSE06, relaxed": 1.37}, "barrier_eV": {"r²SCAN": 1.41, "HSE06": 1.52, "DD-PBE0": 1.52, "HISS": 1.69, "HSE06, relaxed": 1.54}, "barrier's_range_across_methods": {"eV": 0.29, "percent_of_their_mean": 19}, "zero-point_change_eV": -0.05, "rates": {"100 °C": {"prefactor_THz": 21.0, "log10_of_the_rate_per_second": {"r²SCAN": -5.7, "HSE06": -7.2, "DD-PBE0": -7.2, "HISS": -9.5, "HSE06, relaxed": -7.5}, "range_in_decades": 3.9}, "250 °C": {"prefactor_THz": 18.0, "log10_of_the_rate_per_second": {"r²SCAN": -0.3, "HSE06": -1.4, "DD-PBE0": -1.4, "HISS": -3.1, "HSE06, relaxed": -1.6}, "range_in_decades": 2.8}, "400 °C": {"prefactor_THz": 17.0, "log10_of_the_rate_per_second": {"r²SCAN": 2.7, "HSE06": 1.8, "DD-PBE0": 1.9, "HISS": 0.5, "HSE06, relaxed": 1.7}, "range_in_decades": 2.1}}}], "barriers_of_the_other_hops_that_were_found,_in_r²SCAN_at_the_lower_cutoff_eV": [1.44, 1.58, 2.9, 3.4], "notes": ["While its hops were searched, it settled 0.15 eV under the first search's lowest form, in r²SCAN, and they start from there."]}], "note_on_the_runs": "A run of rough relaxations has up to four, with the time of all and the steps of the longest.", "run_times": ["rough r²SCAN relaxations of a search, in our DFT code, 10 runs (177 atoms): 687 to 2,746 s each on 4 vCPUs (AMD EPYC, AMD EPYC 9755, Intel Xeon).", "rough r²SCAN bands, with their saddles and descents, in our DFT code, 31 runs (177 atoms): 238 to 5,847 s each on 4 vCPUs (AMD EPYC, AMD EPYC 9755, Intel Xeon).", "r²SCAN saddle search and single point, in our DFT code (177 atoms): 728 s on 8 vCPUs (Intel Xeon).", "single points in HSE06, DD-PBE0, HISS, with the search for lower states, in our DFT code, 2 runs (177 atoms): 48 to 56 s each on one H100.", "HSE06 saddle search and single point, in our DFT code (177 atoms): 33 s on one H100.", "r²SCAN relaxation and single point, in our DFT code (177 atoms): 411 s on 8 vCPUs (Intel Xeon).", "HSE06 relaxation and single point, in our DFT code (177 atoms): 38 s on one H100.", "the whole cell's rough r²SCAN force constants, by finite differences, in our DFT code, 2 runs (177 atoms): 225 to 243 s each on one H100."]}